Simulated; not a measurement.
{"series": "Ordered monolayers: R = 1H,1H,2H,2H-perfluorohexyl; hydroxylated α-Al₂O₃(0001), with 15.3 bridging OH per nm²; 3.41 molecules per nm²", "what_changes": "the head", "about": "These values are gathered from the members' own records, and the series may have further members that aren't given here. A pair of members is compared in the methods that have both. The methods disagree on it if two put it in opposite orders, each by more than any stated margin, and it's otherwise too close to tell if one is within that margin. Signs are counted likewise. A percentage is null where the mean size is within the margin. Agreement between methods doesn't show that they're right.", "quantities": [{"quantity": "the energy of the equation, per molecule, in eV", "methods_and_checks": ["Plane-wave PAW DFT in VASP 6.6.1, at 0 K with no vibrations. rev-vdW-DF2 relaxed the structures, and r²SCAN+rVV10, optB88-vdW and BEEF-vdW are single points on those. These calculations missed our marks against measured monolayers, as their changes of work function are off by 69 to 87%, mostly too negative, and their energies are unchecked. A second, harder search of 55 random layers found a packing over 0.1 eV lower for 3 of them, by up to 0.3 eV (16%). It moved their changes of work function, which depend strongly on the packing, by about 0.14 eV (12%) on average, and by up to 1.6 eV."], "members": [{"member": "O–H* + R–Si(OH)₃ → O–Si(OH)₂R* + H₂O", "rev-vdW-DF2": -0.8, "r²SCAN+rVV10": -0.93, "optB88-vdW": -1.17, "BEEF-vdW": -0.44}, {"member": "O–H* + R–SiMe₂(NMe₂) → O–SiMe₂R* + HNMe₂", "note": "This layer is overcrowded: in rev-vdW-DF2 that of 2.56 per nm², at -0.68 eV a molecule, is lower even per area.", "rev-vdW-DF2": 0.58, "r²SCAN+rVV10": 0.35, "optB88-vdW": 0.21, "BEEF-vdW": 1.1}], "agreement": {"margin": 0.1, "all methods": {"on_each_member's_sign": {"agree": 2, "disagree": 0}, "on_each_pair's_order": {"agree": 1, "disagree": 0}}, "r²SCAN+rVV10 against rev-vdW-DF2": {"on_each_member's_sign": {"agree": 2, "disagree": 0}, "on_each_pair's_order": {"agree": 1, "disagree": 0}, "mean_difference": -0.18, "mean_absolute_difference_as_percent_of_the_mean_size": 26.1, "mean_absolute_difference_in_changes_between_members_as_percent_of_their_mean_size": 7.2}, "optB88-vdW against rev-vdW-DF2": {"on_each_member's_sign": {"agree": 2, "disagree": 0}, "on_each_pair's_order": {"agree": 1, "disagree": 0}, "mean_difference": -0.37, "mean_absolute_difference_as_percent_of_the_mean_size": 53.6, "mean_absolute_difference_in_changes_between_members_as_percent_of_their_mean_size": 0.0}, "BEEF-vdW against rev-vdW-DF2": {"on_each_member's_sign": {"agree": 2, "disagree": 0}, "on_each_pair's_order": {"agree": 1, "disagree": 0}, "mean_difference": 0.44, "mean_absolute_difference_as_percent_of_the_mean_size": 63.8, "mean_absolute_difference_in_changes_between_members_as_percent_of_their_mean_size": 11.6}}}, {"quantity": "the change of work function, in eV", "methods_and_checks": ["Plane-wave PAW DFT in VASP 6.6.1, at 0 K with no vibrations. rev-vdW-DF2 relaxed the structures, and r²SCAN+rVV10, optB88-vdW and BEEF-vdW are single points on those. These calculations missed our marks against measured monolayers, as their changes of work function are off by 69 to 87%, mostly too negative, and their energies are unchecked. A second, harder search of 55 random layers found a packing over 0.1 eV lower for 3 of them, by up to 0.3 eV (16%). It moved their changes of work function, which depend strongly on the packing, by about 0.14 eV (12%) on average, and by up to 1.6 eV."], "members": [{"member": "O–H* + R–Si(OH)₃ → O–Si(OH)₂R* + H₂O", "rev-vdW-DF2": 1.29, "r²SCAN+rVV10": 1.35, "optB88-vdW": 1.3, "BEEF-vdW": 1.34}, {"member": "O–H* + R–SiMe₂(NMe₂) → O–SiMe₂R* + HNMe₂", "note": "This layer is overcrowded: in rev-vdW-DF2 that of 2.56 per nm², at -0.68 eV a molecule, is lower even per area.", "rev-vdW-DF2": 2.35, "r²SCAN+rVV10": 2.44, "optB88-vdW": 2.37, "BEEF-vdW": 2.42}], "agreement": {"margin": 0.3, "all methods": {"on_each_member's_sign": {"agree": 2, "disagree": 0}, "on_each_pair's_order": {"agree": 1, "disagree": 0}}, "r²SCAN+rVV10 against rev-vdW-DF2": {"on_each_member's_sign": {"agree": 2, "disagree": 0}, "on_each_pair's_order": {"agree": 1, "disagree": 0}, "mean_difference": 0.075, "mean_absolute_difference_as_percent_of_the_mean_size": 4.1, "mean_absolute_difference_in_changes_between_members_as_percent_of_their_mean_size": 2.8}, "optB88-vdW against rev-vdW-DF2": {"on_each_member's_sign": {"agree": 2, "disagree": 0}, "on_each_pair's_order": {"agree": 1, "disagree": 0}, "mean_difference": 0.015, "mean_absolute_difference_as_percent_of_the_mean_size": 0.8, "mean_absolute_difference_in_changes_between_members_as_percent_of_their_mean_size": 0.9}, "BEEF-vdW against rev-vdW-DF2": {"on_each_member's_sign": {"agree": 2, "disagree": 0}, "on_each_pair's_order": {"agree": 1, "disagree": 0}, "mean_difference": 0.06, "mean_absolute_difference_as_percent_of_the_mean_size": 3.3, "mean_absolute_difference_in_changes_between_members_as_percent_of_their_mean_size": 1.9}}}]}